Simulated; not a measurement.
{"material": "amorphous Sb₂₂Ge₁₂S₄₄.₂Se₂₁.₈", "family": "chalcogenide glasses", "design": {"Ge": 12, "As": 0, "Sb": 22, "Si": 0, "Ga": 0, "chalcogens": {"S": 67, "Se": 33}}, "nominal_atomic_percent": {"Sb": 22, "Ge": 12, "S": 44.22, "Se": 21.78}, "method": "One small cell of this glass. Two learned potentials were used, both NEPs fitted to r²SCAN-D3. The second is the first, fitted further with 1,739 structures of Sb with S, Se or Te. The second quenched this cell from the melt, at the density of its own larger glasses. The first's quench, which is also among the runs, only gave the glass's own record its density. r²SCAN-D3 in the DFT code relaxed the atoms without spin, with the volume held, and HSE06 was run on the result. A gap lies between a cell's highest filled and lowest empty levels at Γ. The gap without tail states leaves about four orbitals per hundred atoms out of each band. The formation energy is from the elements' crystals, with no correction. The quench is many orders of magnitude faster than any real melt's, and the glass has no hydrogen or pores, so a deposited film may be denser or lighter. This composition may crystallise or unmix when it is really melted. The potentials' structures are approximate, which can leave the gaps a little too narrow, and the second's haven't been compared with measurements.", "check_against_measurements": "None of these values has been checked against measurements.", "atoms_in_the_cell": {"Ge": 10, "S": 36, "Sb": 18, "Se": 17}, "shows_crystalline_order": false, "formation_energy_ev_per_atom": -0.208, "r2scan_gap_ev": null, "r2scan_gap_without_tail_states_ev": 1.961, "hse06_gap_ev": null, "hse06_gap_without_tail_states_ev": 2.505, "relaxation": {"converged": true, "largest_force_left_ev_per_angstrom": 0.053}, "structure_from_the_learned_potential": {"cubic_cell_side_angstrom": 13.41, "positions_angstrom": {"Ge": [[6.55, 0.172, 9.151], [5.053, 3.325, 8.068], [11.514, 11.848, 4.74], [13.326, 8.235, 0.917], [5.806, 8.185, 8.756], [8.085, 10.347, 9.955], [11.662, 3.46, 7.822], [12.472, 6.249, 8.375], [5.134, 5.768, 10.357], [5.592, 8.545, 1.801]], "S": [[7.518, 7.449, 1.864], [3.93, 3.943, 9.879], [3.875, 7.44, 9.588], [1.237, 0.129, 9.086], [3.745, 7.142, 4.224], [3.709, 1.862, 7.065], [9.091, 9.389, 8.208], [5.229, 9.573, 13.284], [1.508, 9.821, 9.667], [0.126, 4.313, 8.63], [1.408, 11.219, 6.432], [1.393, 3.63, 2.559], [7.064, 6.422, 9.373], [5.887, 10.169, 9.782], [5.489, 5.693, 12.563], [13.188, 12.964, 3.774], [5.283, 5.087, 6.716], [11.841, 10.736, 11.362], [7.013, 0.976, 2.163], [9.017, 4.636, 3.896], [0.289, 2.481, 12.706], [11.426, 12.326, 6.937], [0.262, 7.07, 2.791], [8.605, 9.028, 11.665], [9.018, 7.79, 5.094], [4.926, 3.698, 3.418], [11.798, 9.651, 4.531], [5.816, 8.58, 6.571], [9.527, 12.211, 3.737], [3.661, 1.745, 0.546], [3.837, 7.113, 2.177], [10.465, 1.475, 1.08], [0.16, 7.566, 6.955], [10.777, 1.862, 9.069], [5.445, 10.27, 3.197], [1.392, 7.737, 12.741]], "Sb": [[0.722, 9.301, 3.816], [10.75, 5.971, 4.962], [12.505, 4.445, 0.175], [12.494, 13.097, 11.796], [12.84, 9.468, 8.421], [3.507, 4.082, 1.379], [1.287, 0.146, 5.625], [2.553, 1.065, 11.019], [7.817, 9.994, 6.217], [4.86, 11.62, 1.199], [1.329, 1.394, 1.317], [2.691, 11.635, 8.515], [5.272, 1.047, 5.338], [9.946, 0.862, 6.97], [9.253, 1.22, 3.231], [3.458, 4.775, 5.066], [7.24, 6.363, 4.083], [10.181, 10.233, 13.099]], "Se": [[3.337, 13.308, 4.025], [1.172, 5.566, 12.37], [11.703, 2.396, 5.716], [1.55, 12.538, 12.492], [7.133, 4.163, 12.538], [8.559, 12.666, 10.105], [12.088, 7.671, 10.158], [11.091, 7.852, 0.311], [7.131, 2.473, 8.781], [7.244, 12.629, 0.823], [10.241, 5.448, 7.601], [9.016, 5.582, 12.476], [0.327, 10.466, 1.498], [6.132, 12.528, 7.032], [10.782, 4.301, 11.573], [4.829, 13.104, 10.758], [11.718, 13.053, 0.926]]}}, "structure_relaxed_by_dft": {"cubic_cell_side_angstrom": 13.41, "positions_angstrom": {"Ge": [[6.4, 0.236, 9.103], [5.327, 3.338, 7.902], [11.652, 11.871, 5.044], [13.006, 8.327, 1.014], [5.672, 8.284, 8.882], [8.322, 10.441, 9.165], [11.704, 3.527, 7.473], [12.996, 6.323, 8.062], [5.33, 5.726, 10.307], [4.863, 8.416, 1.885]], "S": [[6.809, 7.346, 1.908], [4.285, 3.811, 9.828], [3.92, 7.395, 9.945], [1.553, 0.163, 9.268], [3.39, 7.128, 4.462], [4.005, 1.784, 6.974], [8.688, 9.66, 7.12], [4.703, 9.364, 13.287], [2.077, 9.92, 9.875], [0.34, 4.216, 8.047], [1.855, 11.261, 6.563], [1.437, 3.809, 2.697], [7.088, 6.541, 9.167], [6.239, 10.174, 9.927], [5.639, 5.744, 12.516], [13.31, 12.863, 3.944], [5.321, 5.148, 6.632], [12.471, 10.674, 11.605], [6.932, 0.341, 2.27], [8.372, 4.459, 4.134], [0.122, 2.471, 12.976], [11.696, 12.525, 7.172], [13.11, 7.176, 2.945], [9.713, 9.031, 10.157], [9.356, 7.728, 4.238], [4.981, 4.04, 3.375], [11.892, 9.692, 5.135], [4.997, 8.821, 6.837], [9.711, 12.034, 3.914], [3.648, 1.891, 0.687], [3.028, 7.155, 2.424], [10.377, 1.295, 1.209], [0.828, 7.695, 6.886], [10.868, 2.132, 8.967], [4.536, 10.172, 3.214], [1.179, 7.681, 12.983]], "Sb": [[0.635, 9.252, 3.995], [10.49, 5.606, 4.479], [12.348, 4.404, 0.482], [12.555, 13.135, 11.969], [0.05, 9.512, 8.574], [3.445, 4.323, 1.373], [1.334, 0.123, 5.853], [2.813, 1.137, 11.253], [6.795, 10.021, 5.587], [4.627, 11.52, 1.05], [1.391, 1.495, 1.544], [3.125, 11.786, 8.697], [5.357, 1.005, 5.001], [9.873, 0.776, 7.144], [9.101, 0.933, 3.294], [3.403, 4.664, 5.113], [7.133, 6.624, 4.25], [10.176, 10.209, 12.276]], "Se": [[3.209, 0.074, 3.941], [1.002, 5.471, 12.666], [11.428, 2.445, 5.446], [1.59, 12.792, 12.81], [7.006, 4.105, 13.053], [8.769, 12.754, 9.653], [12.872, 7.414, 10.089], [10.751, 8.111, 0.334], [7.43, 2.573, 8.571], [7.216, 11.899, 1.047], [10.668, 5.73, 7.332], [8.968, 5.445, 13.292], [0.291, 10.458, 1.67], [6.259, 12.409, 6.507], [10.642, 4.505, 11.922], [4.907, 13.073, 11.35], [11.498, 12.77, 0.946]]}}, "notes_on_the_results": {"why_null": "Values of r2scan_gap_ev and hse06_gap_ev that aren't known to be sound are left out."}, "run_times": ["the first learned potential's quench at 0.5 K/ps in LAMMPS, 4 melts to a run, 4 runs (400 atoms): 6,940 to 8,044 s each on 4 vCPUs (AMD EPYC).", "the second learned potential's quench at 0.5 K/ps in LAMMPS, 16 melts to a run: 8,732 s on 16 vCPUs (AMD EPYC).", "the second learned potential's quench of small cells in LAMMPS, 6 cells to a run: 137 s on 8 vCPUs (AMD EPYC).", "r²SCAN-D3 relaxation of the atoms in the DFT code, 6 cells to a run: 242 s on 16 vCPUs (AMD EPYC).", "HSE06 single point, 6 cells to a run: 238 s on 16 vCPUs (Intel Xeon).", "r²SCAN-D3 single point, 6 cells to a run: 70 s on 16 vCPUs (AMD EPYC)."]}